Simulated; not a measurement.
{"formula": "UAs2S6", "space_group": "P4_2/m", "property": "Bader charges", "method": {"name": "r²SCAN+rVV10, with Bader's analysis of the density", "program": "our DFT code", "known_error": "In our tests on over 100 crystals, our DFT code's and VASP's mean charges of an element differed by 0.01 e in the median, and by about 0.3 e at most, in perchlorates, where our DFT code's match a calculation with all the electrons."}, "notes": ["A Bader charge is not an oxidation state: in a salt it's usually smaller, and in an alloy it also counts how the atoms share the space.", "Our own script averages the atoms' charges, and gives any maximum of the density on a bond between two like atoms of a non-metal or metalloid to those atoms.", "The values leave out spin–orbit coupling.", "The remaining notes are on the crystal's structure and ground state.", "With spin–orbit coupling a gap in r²SCAN+rVV10 is usually too narrow, so it needn't be nearer the real one than the gap without."], "caution": "The crystal's structure or ground state is in some doubt; see the notes after the results.", "values": {"mean_charges_e": {"U": 2.18, "As": 0.89, "S": -0.66}, "mean_basin_volumes_Å3": {"U": 17.0, "As": 21.6, "S": 28.4}}, "structure": {"cell": {"a": 7.109, "c": 9.477}, "sites": [["U", "2e", 0, 0, 0.25], ["As", "4j", 0.1986, 0.3189, 0], ["S", "4j", 0.0963, 0.7997, 0], ["S", "8k", 0.1623, 0.6842, 0.3154]], "relaxed_in": "r²SCAN+rVV10", "starting_structure": "a guess, made by putting other elements into another crystal's structure, and relaxing or resizing it with learned potentials"}, "ground_state": {"method": "r²SCAN+rVV10", "program": "our DFT code", "energy_above_hull_meV_per_atom": 136, "magnetic_order": "none"}, "notes_on_the_results": {"notes": ["The basins leave out 4% of the cell, where the density is under 0.001 electrons per bohr³.", "The remaining notes are on the crystal's structure and ground state.", "At its size, the gap in r²SCAN+rVV10 is typically 20 to 40% too narrow, by our tests, and can be under half the real one."]}, "run_times": {"this_property": ["Our DFT code, r²SCAN+rVV10 single point with Bader charges (18 atoms, 96 k-points): 30 s on 16 vCPUs (Intel Xeon)."]}}